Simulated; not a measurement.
{"formula": "Sc2IrPd3Ge4", "space_group": "P-4m2", "property": "plasma frequency and Fermi velocity", "method": {"name": "r²SCAN", "program": "The DFT code and BoltzTraP2 26.3.1", "known_error": "In our tests on 28 metals, its plasma frequencies missed the measured ones by 13% in the median and were mostly too high, most of all in the magnets Fe and FeSn, at 1.7 and 2.6 times the measured."}, "notes": ["BoltzTraP2 interpolated the bands from 315 irreducible k-points. The sums over the Fermi surface are at 300 K, without spin–orbit coupling. The plasma frequency is Drude's, unscreened. All electrons are taken to have one mean free path λ, which isn't calculated. Correlations that make electrons heavier are left out."], "structure": {"cell": {"a": 3.941, "c": 11.051}, "sites": [["Sc", "2g", 0, 0.5, 0.2276], ["Pd", "1a", 0, 0, 0], ["Pd", "2g", 0, 0.5, 0.6472], ["Ir", "1b", 0.5, 0.5, 0], ["Ge", "1c", 0.5, 0.5, 0.5], ["Ge", "1d", 0, 0, 0.5], ["Ge", "2g", 0, 0.5, 0.8629]], "relaxed_in": "r²SCAN", "starting_structure": "a guess, made by putting other elements into a known structure and scaling its cell"}, "values": {"plasma_frequency_eV": 4.04, "rms_fermi_velocity_1e5_m_per_s": 4.57, "resistivity_times_mean_free_path_1e-16_ohm_m2": 15.4, "lowest_plasma_frequency_eV": 3.85, "highest_plasma_frequency_eV": 4.13, "resistivity_times_mean_free_path_along_best_axis_1e-16_ohm_m2": 15.2, "resistivity_times_mean_free_path_along_worst_axis_1e-16_ohm_m2": 16.0}, "ground_state": {"method": "r²SCAN", "program": "dft", "energy_above_hull_meV_per_atom": 130, "magnetic_order": "none"}, "notes_on_the_results": {"notes": ["The plasma frequency is 4.13 eV in the ab plane and 3.85 along c, with a root mean square of 4.04. On their own k-mesh, these sums have 0.51 states per eV and atom at the Fermi level.", "The resistivity times λ is 15.2 × 10⁻¹⁶ Ω m² in the ab plane and 16.0 along c, with a harmonic mean of 15.4."]}, "run_times": {"this_property": ["r²SCAN single point with band energies (10 atoms, 256 k-points, bands at 56 k-points): 26 s on 4 vCPUs (AMD EPYC).", "r²SCAN single point with band energies, 4 runs (10 atoms, 256 k-points): from 14 s (bands at 126 k-points) to 27 s (bands at 320 k-points) on 16 vCPUs (AMD EPYC), summing to 89 s.", "BoltzTraP2, band interpolation and Boltzmann transport, 3 runs (10 atoms, 5 bands): from 3 s (56 irreducible k-points) to 4 s (315 irreducible k-points) on 4 vCPUs (AMD EPYC), summing to 11 s.", "Together these used 26 vCPU-minutes."]}}